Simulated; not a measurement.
{"formula": "AuCr2Te4", "space_group": "Fd-3m", "property": "magnetocrystalline anisotropy and orbital moments", "method": {"name": "r²SCAN with spin–orbit coupling, by second variation with a local stand-in for r²SCAN's exchange–correlation kernel in the spins' response", "program": "dft", "known_error": "We haven't tested its orbital moments against measurements."}, "notes": ["Orbital moments are means over a site's atoms, within atomic spheres, in second variation, and positive where parallel to the atom's spin.", "The finest k-mesh has 125 points, with 199 empty bands and a smearing of 0.1 eV.", "The remaining notes are on the crystal's structure and ground state.", "r²SCAN+rVV10 can give a metal moments that are too large, or that the real one lacks, and can choose the wrong order."], "values": {"anisotropy_constant_MJ_per_m3": null, "spin_magnetisation_T": 0.35, "orbital_moments_μB": {"spins along a": {"Au": 0.024, "Cr": 0.004, "Te": 0.003}}}, "structure": {"origin_choice": 2, "cell": {"a": 11.365}, "sites": [["Au", "8a", 0.125, 0.125, 0.125], ["Cr", "16d", 0.5, 0.5, 0.5], ["Te", "32e", 0.261, 0.261, 0.261]], "relaxed_in": "r²SCAN+rVV10", "starting_structure": "a guess, made by putting other elements into another crystal's structure, and relaxing or resizing it with learned potentials"}, "ground_state": {"method": "r²SCAN+rVV10", "program": "dft", "energy_above_hull_meV_per_atom": 0, "magnetic_order": "ferromagnetic"}, "notes_on_the_results": {"notes": ["Spin–orbit coupling is added to the collinear state by second variation. In r²SCAN the spin moments within atomic spheres are Au −0.09, Cr 3.09, Te −0.17 μB.", "The crystal and its order are cubic, so to second order in the coupling no direction is favoured. The fourth-order constant that is left isn't calculated. In a metal it is usually some hundredths of a MJ/m³, but can be much more where an atom has a large orbital moment."]}, "run_times": {"this_property": ["r²SCAN single point with force-theorem magnetic anisotropy (14 atoms, 5×5×5 k-mesh, spin-polarised): 49 s on 16 vCPUs (Intel Xeon)."]}}